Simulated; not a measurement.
{"material": "Fm-3m Cs₂PtCl₆(111) on P6₃/mmc InSe(0001)", "family": "junctions of semiconductors and insulators", "design": {"substrate": "InSe", "film": "Cs2PtCl6", "fit": 1}, "method": "One abrupt interface between two stoichiometric slabs in vacuum, at 0 K, with the film strained to the substrate. Indices are on the axes of each space group's standard setting. Each crystal was relaxed beforehand in r²SCAN+rVV10 in VASP. The learned potential PET-MAD ranked its faces and endings, and with D3 chose the arrangement, and but for magnetic metals and some other magnets set the film's thinning and inner displacements and each slab's far face, which DFT holds as they are. r²SCAN+rVV10 in our DFT code (PAW, 480 eV, dipole correction) relaxed up to 6 Å on each side of the interface, and the same atoms of each slab alone, for up to three pairs of endings. The values are those of the pair with the highest work of separation less the cost of its two cuts, which is the potential's less what the bare slabs gain in DFT. Band edges are those of the unstrained bulk crystals in HSE06, plus any spin–orbit shift from r²SCAN in VASP, lined up by the atoms' potentials in each slab's middle, and followed to the interface along any field there.", "check_against_measurements": {"summary": "The valence offsets were compared with published measurements on 103 pairs, whatever face was measured, and the conduction offsets on 40, many of them derived from measured gaps. They were 0.91 and 0.93 eV off (root mean square). Half of the valence offsets were within 0.38 eV, but 19 missed by over 1 eV, and the worst by 3.9 eV. Sorted afterwards, those with a face that is said to be made neutral by a partly filled plane, or with a warning of a field, did no better than predicting no change, and those with a gap of over 6 eV were about 1.2 eV off. The work and the dipole are unchecked. About a fifth of the library was added after this comparison: most of its magnets, ordered alloys and semimetals, every crystal of over 24 atoms, and those with Pr, Nd or a noble gas.", "properties": {"valence offset": {"bar": "missed, with a mean error in a change of 0.92 eV, against a bar of 0.35 and 1.76 for predicting no change", "least_change_taken_as_resolved": "0.95 eV"}, "conduction offset": {"bar": "missed, with a mean error in a change of 0.70 eV, against a bar of 0.35 and 1.42 for predicting no change", "least_change_taken_as_resolved": "0.95 eV"}}}, "known_limit": "Our DFT code often warns that a k-mesh, which is shifted off Γ, lacks the crystal's symmetry. For 107 bulk crystals with that warning, the HSE06 gaps were within 0.1 eV of VASP's. Its effect on the slabs is untested.", "warnings": ["Nothing tests how far the two crystals would react in time, or whether this interface could be grown. Other faces, endings or oxygen contents can give very different values."], "substrate": {"formula": "InSe", "space_group": "P6_3/mmc", "lattice_lengths_A": [4.026, 4.026, 16.911], "face": "(0001)", "cells_in_the_ending": 1, "outer_planes_before_relaxing": "Se, In at 1.3 Å", "on_the_relaxed_bare_face": "each element's outermost atom lies at a depth of 0.0 Å for Se and 1.3 Å for In", "hse06_gap_eV": 1.12, "r2scan_rvv10_gap_without_spin_orbit_coupling_eV": 0.81, "spin_orbit_coupling_included": true, "bare_ionisation_energy_eV": 5.69, "bare_electron_affinity_eV": 4.57}, "film": {"formula": "Cs2PtCl6", "space_group": "Fm-3m", "lattice_lengths_A": [10.153, 10.153, 10.153], "face": "(111)", "cells_in_the_ending": 1, "outer_planes_before_relaxing": "CsCl₃, Pt at 1.5 Å, CsCl₃ at 2.8 Å", "on_the_relaxed_bare_face": "each element's outermost atom lies at a depth of 0.0 Å for Cs, 0.1 Å for Cl and 1.5 Å for Pt", "note": "The lattice lengths are the unstrained crystal's, and the bare levels the strained film's.", "hse06_gap_eV": 3.15, "r2scan_rvv10_gap_without_spin_orbit_coupling_eV": 2.18, "spin_orbit_coupling_included": true, "bare_ionisation_energy_eV": 7.24, "bare_electron_affinity_eV": 4.09}, "fit": "1 cell of Cs₂PtCl₆(111) on 3 of InSe(0001), with [1-10] along [1-100], in 42.1 Å² and 72 atoms; the film is strained by −2.9% and −2.9% in the plane and +1.8% along its normal", "values": {"valence_offset_eV": -1.84, "conduction_offset_eV": 0.2, "work_of_separation_J_per_m2": 0.2, "shortest_distance_across_A": 3.55, "interface_dipole_eV": -0.29, "alignment": "straddling (type I), with the lower conduction edge in InSe and the higher valence edge in InSe"}, "standard_errors": {}, "definitions": {"valence_offset_eV": "The film's valence edge less the substrate's.", "conduction_offset_eV": "The film's conduction edge less the substrate's.", "work_of_separation_J_per_m2": "The energy to part the interface into two relaxed slabs, with the film still strained.", "shortest_distance_across_A": "The shortest distance between an atom of the substrate and one of the film.", "interface_dipole_eV": "How far joining raises the film's levels against the substrate's, from where a common vacuum level puts them."}, "search": ["the learned potential PET-MAD, with D3's dispersion, relaxed 32 placings, and has a work of separation of 0.21 J/m² for this one", "InSe ends, before relaxing and in one cell of its face, in Se, In at 1.3 Å", "Cs₂PtCl₆ ends, before relaxing and in one cell of its face, in CsCl₃, Pt at 1.5 Å, CsCl₃ at 2.8 Å"], "other_endings": [], "bonding": "shortest distance across 3.55 Å (Cs–Se, the film's atom first); contacts within 1.17 times their covalent radii and 0.7 Å of both atoms' shortest: Cs–Se 2.4 per nm² at 3.55 Å", "structure": {"cell_A": [[0.0, 6.973, 0.0], [-6.038, -3.486, 0.0], [0.0, 0.0, 60.48]], "symbols": "Se In In Se Se In In Se Se In In Se Se In In Se Se In In Se Se In In Se Se In In Se Se In In Se Se In In Se Cs Cl Cl Cl Pt Cl Cl Cl Cs Cs Cl Cl Cl Pt Cl Cl Cl Cs Cs Cl Cl Cl Pt Cl Cl Cl Cs Cs Cl Cl Cl Pt Cl Cl Cl Cs", "substrate_atoms": 36, "positions_from_the_learned_potential_A": [[-4.02, 2.33, 7.03], [-2.01, 1.17, 8.3], [-2.01, 1.16, 11.1], [-4.03, 2.32, 12.37], [-2.01, 1.16, 15.5], [-4.03, 2.32, 16.77], [-4.03, 2.32, 19.56], [-2.01, 1.16, 20.82], [-4.03, 2.32, 23.95], [-2.02, 1.16, 25.22], [-2.07, 1.14, 28.02], [-4.03, 2.33, 29.33], [-6.03, -1.16, 7.03], [-4.02, -2.32, 8.3], [-4.03, -2.32, 11.1], [-6.04, -1.16, 12.37], [-4.03, -2.32, 15.5], [-6.04, -1.16, 16.77], [-6.04, -1.16, 19.56], [-4.03, -2.32, 20.82], [-6.04, -1.16, 23.95], [-4.02, 4.65, 25.22], [-3.98, 4.62, 28.02], [-0.0, 2.33, 29.17], [-2.01, -1.16, 7.03], [-6.03, 1.17, 8.3], [-6.04, 1.16, 11.1], [-2.01, 5.81, 12.37], [-6.04, 1.16, 15.5], [-2.01, 5.81, 16.77], [-2.01, 5.81, 19.56], [-6.04, 1.16, 20.82], [-2.01, 5.81, 23.95], [-0.0, 4.66, 25.22], [-6.04, 1.22, 28.02], [-2.02, -1.16, 29.32], [-1.97, -1.08, 53.45], [-4.93, 4.06, 53.32], [-4.94, 0.76, 53.32], [-2.08, 2.41, 53.32], [-3.98, 2.41, 51.97], [-3.03, 0.76, 50.6], [-3.03, 4.05, 50.6], [-5.88, 2.41, 50.6], [-5.99, -1.08, 50.4], [-3.99, 2.4, 47.48], [-0.91, 4.04, 47.33], [-0.9, 0.76, 47.33], [-4.11, -1.08, 47.33], [-6.0, -1.08, 45.97], [-5.05, -2.72, 44.6], [-5.05, 0.56, 44.6], [-1.85, 2.4, 44.6], [-1.97, -1.08, 44.45], [-6.0, -1.08, 41.51], [-2.92, 0.56, 41.36], [-2.92, 4.25, 41.36], [-0.08, 5.89, 41.36], [-1.97, -1.08, 40.0], [-1.02, 4.25, 38.63], [-1.03, 0.56, 38.63], [-3.86, -1.08, 38.63], [-3.99, 2.4, 38.48], [-1.98, -1.1, 35.57], [-4.94, 4.02, 35.37], [-4.94, 0.76, 35.37], [-2.12, 2.39, 35.37], [-4.0, 2.39, 33.97], [-3.05, 0.74, 32.61], [-3.05, 4.04, 32.6], [-5.9, 2.38, 32.61], [-6.02, -1.1, 32.72]], "relaxed_positions_A": [[-4.02, 2.33, 7.03], [-2.01, 1.17, 8.3], [-2.01, 1.16, 11.1], [-4.03, 2.32, 12.37], [-2.01, 1.16, 15.5], [-4.03, 2.32, 16.77], [-4.03, 2.32, 19.56], [-2.01, 1.16, 20.82], [-4.03, 2.32, 23.95], [-2.02, 1.16, 25.22], [-2.06, 1.14, 28.0], [-4.03, 2.33, 29.31], [-6.03, -1.16, 7.03], [-4.02, -2.32, 8.3], [-4.03, -2.32, 11.1], [-6.04, -1.16, 12.37], [-4.03, -2.32, 15.5], [-6.04, -1.16, 16.77], [-6.04, -1.16, 19.56], [-4.03, -2.32, 20.82], [-6.04, -1.16, 23.95], [-4.02, 4.65, 25.22], [-3.98, 4.62, 28.0], [-0.0, 2.33, 29.16], [-2.01, -1.16, 7.03], [-6.03, 1.17, 8.3], [-6.04, 1.16, 11.1], [-2.01, 5.81, 12.37], [-6.04, 1.16, 15.5], [-2.01, 5.81, 16.77], [-2.01, 5.81, 19.56], [-6.04, 1.16, 20.82], [-2.01, 5.81, 23.95], [-0.0, 4.65, 25.22], [-6.04, 1.22, 28.0], [-2.01, -1.16, 29.31], [-1.98, -1.09, 53.42], [-4.94, 4.05, 53.29], [-4.94, 0.75, 53.29], [-2.09, 2.4, 53.29], [-3.99, 2.4, 51.94], [-3.04, 0.76, 50.57], [-3.04, 4.04, 50.57], [-5.89, 2.4, 50.57], [-6.0, -1.08, 50.37], [-3.99, 2.4, 47.45], [-0.91, 4.04, 47.31], [-0.91, 0.76, 47.3], [-4.11, -1.09, 47.3], [-6.01, -1.09, 45.94], [-5.06, -2.73, 44.57], [-5.06, 0.55, 44.57], [-1.86, 2.4, 44.57], [-1.98, -1.09, 44.43], [-6.01, -1.09, 41.48], [-2.93, 0.55, 41.34], [-2.92, 4.24, 41.33], [-0.09, 5.88, 41.34], [-1.98, -1.09, 39.97], [-1.03, 4.25, 38.6], [-1.03, 0.55, 38.6], [-3.87, -1.09, 38.6], [-3.99, 2.4, 38.46], [-1.99, -1.1, 35.54], [-4.94, 4.03, 35.39], [-4.94, 0.75, 35.39], [-2.11, 2.39, 35.39], [-4.0, 2.39, 34.01], [-3.05, 0.74, 32.65], [-3.05, 4.03, 32.64], [-5.9, 2.39, 32.65], [-6.01, -1.1, 32.7]], "largest_force_eV_per_A": 0.017}, "run_times": ["structure search with the learned potential PET-MAD and D3 (72 atoms): 92 s on 16 vCPUs (AMD EPYC).", "r²SCAN+rVV10 potentials and edges of a bulk crystal in our DFT code, 2 runs (8 to 9 atoms): 8 s each on 16 vCPUs (AMD EPYC, Intel Xeon).", "HSE06 band edges of a bulk crystal in our DFT code, 2 runs (8 to 9 atoms): 10 to 14 s each on 16 vCPUs (AMD EPYC, Intel Xeon).", "r²SCAN+rVV10 relaxation of a slab in our DFT code, 3 runs (36 to 72 atoms): 43 to 202 s each on 16 vCPUs (AMD EPYC, Intel Xeon).", "r²SCAN+rVV10 single point of a slab in our DFT code, 3 runs (36 to 72 atoms): 31 to 104 s each on 16 vCPUs (AMD EPYC)."]}